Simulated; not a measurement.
{"film": "amorphous In–W–Zn oxide (In:W:Zn = 3:1:2)", "defect": "an oxygen vacancy", "series": "Oxygen vacancies in amorphous In–W–Zn oxide (In:W:Zn = 3:1:2), from site to site", "method": "Plane-wave PAW DFT in our DFT code, at the one k-point (¼, ¼, ¼) and at the film's own fixed lattice. r²SCAN found the structures, with the middle of a smooth cutoff at 330 eV in the searches and then at 540 eV. HSE06, DD-PBE0 and HISS are single points at those structures, at 510 eV. DD-PBE0 has 1/ε∞ = 0.254 of exact exchange, by the film's calculated ε∞, and HISS is a double range-separated hybrid. An even number of electrons was relaxed without spin, and then tested for a lower magnetic state in r²SCAN, but in the hybrids' single points only at saddles with a narrow gap, and where W has about a fifth or more of r²SCAN's highest filled level. \"HSE06, relaxed\" is no single point, but has each structure converged again in HSE06. At each charge DFT relaxed starting structures about the site, and for a full shell that stayed there a learned potential proposed more. The lowest form at the site was taken, which needn't be the lowest in the cell. Where hops were searched, it then settled, step by step, into any lower minimum that it reaches with its electrons kept, either over less than 0.2 eV or, if that minimum is no hop away, by a way no higher than its lowest hop. Values are for the settled form unless they say otherwise. No search was made for single electrons on one or two W ions, which r²SCAN may not hold. A vacancy lies at that O site of the perfect film which is left over when all O are matched to those by the least movement, so it can move while trapped electrons stay on some of the same metals. An ionised one often settles at another site, and its main level then includes that move. Annealing, which wasn't done, would let an ionised one find lower sites and the glass close up further about it, and so raise its levels. Where no other start held two electrons, some moved metals or an O by 1 to 3 Å to make room for them, and how fast such a form arises is unknown. A hop moves an O or H by over 1.5 Å to another site, or changes what an H is bonded to. It keeps any trapped electrons at every minimum and saddle on its way, and in r²SCAN has a barrier back of at least 0.15 eV. Its barrier is r²SCAN's highest saddle over the start, with no zero-point energy or correction for images. Where it has several, those within 0.1 eV of that one were tested too, and some lower ones, as where its prefactor is large. Its rate adds the waiting time over any of them that lengthens the wait by a quarter or more in some method. An untested one may still be the slowest. A rate is along that one way, and counts no time in any minimum but the start. A hop's end may fall further. A single hop may be undone, so these aren't the activation energies of diffusion. Climbing-image nudged elastic bands (NEBs) ran towards the likeliest neighbouring minima. A saddle was sought at each hump, and any that converged was relaxed down both sides, until saddles, or NEBs with no hump, joined the two ends, or a few rounds had run. The lowest hops found are given, with each sort of end in turn. Rates are from harmonic transition-state theory with quantum modes and no thermal expansion, times Skodje and Truhlar's tunnelling factor for a parabolic barrier. A prefactor is one saddle's rate divided by exp(−barrier/kT), so it includes the zero-point energy, which the barrier leaves out. Every method's rate has r²SCAN's prefactor, in which any other mode within 15 cm⁻¹ of zero counts as 15. The modes are the whole cell's, at the lower cutoff. Structures and charges are r²SCAN's. A metal counts as bonded to O and to H within 2.65 and 2.45 Å for In, 2.55 and 2.25 Å for W and 2.5 and 2.25 Å for Zn. A bond to O is broken or made if it passes that by 0.15 Å on both sides. Coordinates are in Å from the O, the vacant site, the H or the middle of two H.", "film's_making": "The film is modelled by 6 cubic and periodic cells of 155 atoms, with no surface and no hydrogen of their own. They're fully oxidised (In at +3, W at +6, Zn at +2), so no cation dopes them, and they have no carriers. A learned potential cooled each from a melt, at 30 K/ps from 1,900 to 700 K, at no pressure. Its cations began mixed at random, and cells so small can't show whether they would separate. r²SCAN relaxed the cells to zero pressure, though a cube keeps a shear stress, mostly of 1 to 2 GPa, and aged them: it put a vacancy (neutral, and +2) or a proton at each O, or a hydride beside each metal atom, relaxed, undid that and relaxed again, and kept forms that were over 0.04 eV lower with no O–O or metal–metal bond. A wider search can still find lower ones. A sputtered or ALD film isn't made so, and its structure may differ.", "known_errors": "A random sample of defects was repeated, across some tens of amorphous oxides of In or Sn with various other cations. At the same structures, 55 r²SCAN barriers differed in VASP by 0.04 eV (root mean square; 5% of their mean). Against the RPA at the same structures, 227 barriers differed by 14% of their mean in r²SCAN, 8% in HSE06, 7% in DD-PBE0 and 18% in HISS (root mean squares). On average r²SCAN's were 7% lower, and HISS's 7% higher. The following tests are of the same methods in amorphous In–Ga–Zn oxides, and not in this film. At 34 sites r²SCAN's search was repeated with twice the effort and another seed. Of their 50 lowest barriers, 37 stayed within 0.05 eV. The rest moved by a median of 24%, and three several-fold, mostly as the defect began in another form. At the full cutoff and with opposite finite differences, 12 hops' r²SCAN prefactors moved by 0.08 of a decade (root mean square; 20%), but the harmonic approximation itself wasn't tested. Converged again in cells eight times as large, in r²SCAN at the lower cutoff, 61 barriers moved by 0.10 eV (root mean square; 12% of their mean), and most where the defect rearranges the film widely. Nine more had saddles whose filled level lay over r²SCAN's conduction edge or within 0.3 eV of it, and at least four of those ionised. Even with their electrons kept at the defect, the nine fell by 25% on average (17% in HSE06 at those structures), and two by over 75%. ", "lab_check": "Nothing that this method gives for defects in this film has been checked against measurements. Against six measured amorphous oxides with Sn or Mg, HSE06's gaps were on average 31% too narrow, and HISS's and DD-PBE0's 12 and 15% off (root mean squares). What follows is of the same method in oxides of In, Ga and Zn alone. We found no measured barrier or rate that is known to be this defect's, so these values are unchecked. Models of films' anneals and transistors' drift that were built on like calculations have missed their tests against measurements.", "cell": {"atoms": "In30 W10 Zn20 O95", "side_Å": 12.55, "film's_density_g/cm³": 6.67}, "site": "cell 6, site 97 (WZn), an O that was chosen at random, apart from its cell's others, but its defect then led to a lower form of the cell, in which it needn't be a typical one", "charges": [{"charge": "+2", "start": {"vacant_O_site_in_the_perfect_film,_which_isn't_the_chosen_one": {"its_metals_(and_how_many_O_each_has)": "W at 1.83 Å (6 O), In at 2.11 Å (5 O), Zn at 2.19 Å (6 O)", "Bader_charge_e": -1.16, "electron's_potential_energy_over_the_mean_at_O_eV": -0.25}}, "search": "13 relaxations at neighbouring places, 18 NEBs and 22 saddles", "hops": [{"hop": "the vacancy moves", "saddles_on_the_way": 1, "film's_change": {"furthest_move": "O by 2.70 Å", "move_over_0.5_Å": "3 O and 1 Zn", "bonds_broken": "3 In–O and 2 Zn–O", "bonds_made": "2 In–O and 3 Zn–O"}, "saddle": {"its_unstable_mode_moves_most": "O", "moving_O's_metals": "W at 1.78 Å (5 O), Zn at 2.00 Å (4 O)", "atoms_within_3.5_Å_of_the_moving_O_xyz": "O 0.00 0.00 0.00; W -0.63 0.07 -1.66; Zn -0.46 0.53 1.87; O -2.29 -0.45 -1.20; O 0.25 -1.34 -2.29; O 0.31 1.62 -2.19; In 0.79 -2.73 -0.45; O 1.09 -0.31 2.64; O -0.65 2.49 1.49; O 2.65 -1.65 -0.62; O 2.97 1.01 -1.06; O -1.84 -0.69 2.66", "imaginary_wavenumber_cm⁻¹": 69}, "end": {"metals_about_the_emptied_site": "InWZn2"}, "end_over_the_start_eV": {"r²SCAN": 0.34, "HSE06": 0.3, "DD-PBE0": 0.31, "HISS": 0.4, "HSE06, relaxed": 0.29}, "barrier_eV": {"r²SCAN": 0.88, "HSE06": 0.84, "DD-PBE0": 0.85, "HISS": 0.97, "HSE06, relaxed": 0.81}, "barrier's_range_across_methods": {"eV": 0.16, "percent_of_their_mean": 19}, "zero-point_change_eV": -0.05, "rates": {"100 °C": {"prefactor_THz": 140.0, "log10_of_the_rate_per_second": {"r²SCAN": 2.2, "HSE06": 2.8, "DD-PBE0": 2.7, "HISS": 1.0, "HSE06, relaxed": 3.3}, "range_in_decades": 2.2}, "250 °C": {"prefactor_THz": 130.0, "log10_of_the_rate_per_second": {"r²SCAN": 5.6, "HSE06": 6.0, "DD-PBE0": 5.9, "HISS": 4.8, "HSE06, relaxed": 6.3}, "range_in_decades": 1.6}, "400 °C": {"prefactor_THz": 120.0, "log10_of_the_rate_per_second": {"r²SCAN": 7.5, "HSE06": 7.8, "DD-PBE0": 7.7, "HISS": 6.8, "HSE06, relaxed": 8.1}, "range_in_decades": 1.2}}}, {"hop": "the vacancy moves", "saddles_on_the_way": 1, "film's_change": {"furthest_move": "O by 2.83 Å", "move_over_0.5_Å": "5 O, 2 In and 2 Zn", "bonds_broken": "6 In–O and 1 Zn–O", "bonds_made": "1 In–O, 1 W–O and 3 Zn–O"}, "saddle": {"its_unstable_mode_moves_most": "O", "moving_O's_metals": "In at 2.05 Å (5 O), In at 2.08 Å (5 O)", "atoms_within_3.5_Å_of_the_moving_O_xyz": "O 0.00 0.00 0.00; In -1.96 -0.06 0.61; In 1.86 0.10 0.93; Zn -0.29 -1.76 -1.82; O -1.83 -0.53 -1.76; O 1.15 2.10 1.18; W 0.53 2.71 -0.48; O 2.48 -1.17 -0.75; O 2.05 1.72 -1.24; O -0.56 2.37 -1.99; O 0.70 -0.60 -3.12; Zn -1.00 0.75 -3.03; Zn 2.29 0.17 -2.37; O 1.66 -0.92 2.77; O -2.12 -0.55 2.63", "imaginary_wavenumber_cm⁻¹": 156}, "end": {"metals_about_the_emptied_site": "In3Zn"}, "end_over_the_start_eV": {"r²SCAN": 0.06, "HSE06": -0.06, "DD-PBE0": -0.06, "HISS": -0.13, "HSE06, relaxed": -0.07}, "barrier_eV": {"r²SCAN": 0.9, "HSE06": 0.89, "DD-PBE0": 0.9, "HISS": 0.92, "HSE06, relaxed": 0.88}, "barrier's_range_across_methods": {"eV": 0.04, "percent_of_their_mean": 4}, "zero-point_change_eV": -0.01, "rates": {"100 °C": {"prefactor_THz": 6.4, "log10_of_the_rate_per_second": {"r²SCAN": 0.6, "HSE06": 0.7, "DD-PBE0": 0.7, "HISS": 0.4, "HSE06, relaxed": 0.9}, "range_in_decades": 0.5}, "250 °C": {"prefactor_THz": 6.4, "log10_of_the_rate_per_second": {"r²SCAN": 4.1, "HSE06": 4.2, "DD-PBE0": 4.2, "HISS": 4.0, "HSE06, relaxed": 4.3}, "range_in_decades": 0.4}, "400 °C": {"prefactor_THz": 6.3, "log10_of_the_rate_per_second": {"r²SCAN": 6.0, "HSE06": 6.1, "DD-PBE0": 6.1, "HISS": 5.9, "HSE06, relaxed": 6.2}, "range_in_decades": 0.3}}}, {"hop": "the vacancy moves", "saddles_on_the_way": 1, "film's_change": {"furthest_move": "O by 1.95 Å", "move_over_0.5_Å": "4 O and 1 Zn", "bonds_broken": "4 In–O, 1 W–O and 1 Zn–O", "bonds_made": "3 In–O, 1 W–O and 3 Zn–O"}, "saddle": {"its_unstable_mode_moves_most": "O", "moving_O's_metals": "Zn at 1.96 Å (5 O), In at 2.09 Å (5 O), In at 2.26 Å (5 O)", "atoms_within_3.5_Å_of_the_moving_O_xyz": "O 0.00 0.00 0.00; Zn 0.62 0.55 -1.78; In -0.13 -0.73 1.95; In -2.04 -0.67 -0.72; O 0.86 2.46 -0.93; O -1.98 -1.51 1.22; O -1.50 0.94 -2.16; Zn 1.35 -2.43 -0.46; W 1.66 2.14 0.81; O 1.94 -1.12 -1.78; O 1.72 0.85 2.21; O -2.13 2.03 0.49; O 1.57 -2.02 1.55; O 3.14 1.12 0.08; In -1.29 2.97 -1.26", "imaginary_wavenumber_cm⁻¹": 134}, "end": {"metals_about_the_emptied_site": "In2Zn2"}, "end_over_the_start_eV": {"r²SCAN": -0.41, "HSE06": -0.47, "DD-PBE0": -0.46, "HISS": -0.47, "HSE06, relaxed": -0.47}, "barrier_eV": {"r²SCAN": 0.92, "HSE06": 0.95, "DD-PBE0": 0.96, "HISS": 1.07, "HSE06, relaxed": 0.93}, "barrier's_range_across_methods": {"eV": 0.15, "percent_of_their_mean": 15}, "zero-point_change_eV": -0.06, "rates": {"100 °C": {"prefactor_THz": 440.0, "log10_of_the_rate_per_second": {"r²SCAN": 2.2, "HSE06": 1.8, "DD-PBE0": 1.7, "HISS": 0.2, "HSE06, relaxed": 2.1}, "range_in_decades": 2.0}, "250 °C": {"prefactor_THz": 370.0, "log10_of_the_rate_per_second": {"r²SCAN": 5.7, "HSE06": 5.4, "DD-PBE0": 5.3, "HISS": 4.3, "HSE06, relaxed": 5.6}, "range_in_decades": 1.4}, "400 °C": {"prefactor_THz": 350.0, "log10_of_the_rate_per_second": {"r²SCAN": 7.6, "HSE06": 7.4, "DD-PBE0": 7.4, "HISS": 6.5, "HSE06, relaxed": 7.6}, "range_in_decades": 1.1}}}]}, {"charge": "0", "start": {"vacant_O_site_in_the_perfect_film,_which_isn't_the_chosen_one": {"its_metals_(and_how_many_O_each_has)": "W at 1.89 Å (6 O), Zn at 2.02 Å (4 O), In at 2.19 Å (6 O)", "Bader_charge_e": -1.19, "electron's_potential_energy_over_the_mean_at_O_eV": -0.3}, "trapped_electrons": {"of_the_highest_filled_level": "In with 3 O has 35% (and gains 0.84 e)"}}, "search": "21 relaxations at neighbouring places, 42 NEBs and 41 saddles", "ionising": "It can give electrons to the conduction band. In r²SCAN the lowest such way found has its top 0.10 eV over the start. That is only an upper bound, and has no rate, since the band lies well over its true edge at this k-point. That way is lower than any hop that was found at this charge, so in r²SCAN it would probably ionise first.", "hops": [{"hop": "the O about it rearrange, while its electrons stay on the same metal", "saddles_on_the_way": 6, "at_the_highest": "a rearrangement on the way", "film's_change": {"furthest_move": "O by 2.55 Å", "move_over_0.5_Å": "3 O and 1 Zn", "bonds_broken": "2 In–O and 2 Zn–O", "bonds_made": "3 Zn–O"}, "saddle": {"its_unstable_mode_moves_most": "O", "moving_O's_metals": "W at 1.86 Å (5 O), Zn at 1.96 Å (4 O), Zn at 2.05 Å (5 O)", "atoms_within_3.5_Å_of_the_moving_O_xyz": "O 0.00 0.00 0.00; W -0.33 -1.73 0.60; Zn 0.49 1.84 0.45; Zn -0.28 0.14 -2.02; O 1.09 -2.28 -0.55; O -1.52 -1.38 -1.62; O 0.06 -1.34 2.25; O -0.03 2.21 -1.42; O -1.30 2.51 1.00; O -1.94 -2.49 0.78; O 1.77 2.08 1.82; In 2.71 -1.20 -1.42; O 1.40 -0.49 -2.94; Zn -1.82 1.43 2.47", "imaginary_wavenumber_cm⁻¹": 35}, "end": {"trapped_electrons": {"of_the_highest_filled_level": "In with 4 O has 31% (and gains 0.80 e), W with 6 O has 4% (and gains 0.06 e)", "closest_of_those_metals": "In–W at 3.78 Å, against 3.81 in the perfect film"}, "metals_about_the_emptied_site": "InWZn2"}, "end_over_the_start_eV": {"r²SCAN": 0.3, "HSE06": 0.36, "DD-PBE0": 0.38, "HISS": 0.58, "HSE06, relaxed": 0.34}, "barrier_eV": {"r²SCAN": 0.54, "HSE06": 0.48, "DD-PBE0": 0.47, "HISS": 0.5}, "barrier's_range_across_methods": {"eV": 0.07, "percent_of_their_mean": 15}, "zero-point_change_eV": -0.06, "other_saddles_that_slow_it": [{"over_r²SCAN's_highest_eV": {"r²SCAN": -0.08, "HSE06": 0.06, "DD-PBE0": 0.08, "HISS": 0.27}, "imaginary_wavenumber_cm⁻¹": 61, "zero-point_change_eV": -0.09, "prefactor_THz": {"100 °C": 1000.0, "250 °C": 780.0, "400 °C": 690.0}}], "rates": {"100 °C": {"prefactor_THz": 190.0, "log10_of_the_rate_per_second": {"HSE06": 7.4, "DD-PBE0": 7.4, "HISS": 4.6}, "range_in_decades": 2.8}, "250 °C": {"prefactor_THz": 160.0, "log10_of_the_rate_per_second": {"HSE06": 9.3, "DD-PBE0": 9.3, "HISS": 7.5}, "range_in_decades": 1.9}, "400 °C": {"prefactor_THz": 150.0, "log10_of_the_rate_per_second": {"HSE06": 10.3, "DD-PBE0": 10.4, "HISS": 9.1}, "range_in_decades": 1.3}}, "notes": ["At the saddle, a run in relaxed HSE06 failed.", "At the end, in r²SCAN, the highest filled level lies over the conduction edge or within 0.3 eV of it, so in a larger cell the band may take its electrons.", "Its rates count the other saddle given too, while the barrier and the prefactor beside them are those of r²SCAN's highest alone. A height over it is from single points at both saddles, as the search left them, with spin tested only at a narrow gap."]}], "notes": ["The search ended while the defect was still finding lower forms, so few of this one's hops were tried.", "At the start, in r²SCAN, the highest filled level lies over the conduction edge or within 0.3 eV of it, so in a larger cell the band may take its electrons."]}], "note_on_the_runs": "A run of rough relaxations has up to four, with the time of all and the steps of the longest.", "run_times": ["rough r²SCAN relaxations of a search, in our DFT code, 12 runs (154 atoms): 91 to 2,136 s each on 4 vCPUs (AMD EPYC, Intel Xeon).", "rough r²SCAN bands, with their saddles and descents, in our DFT code, 60 runs (154 atoms): 249 to 4,278 s each on 4 vCPUs (AMD EPYC, AMD EPYC 9755, Intel Xeon).", "r²SCAN saddle search and single point, in our DFT code, 5 runs (154 atoms): 246 to 656 s each on 8 vCPUs (AMD EPYC, AMD EPYC 9755).", "single points in HSE06, DD-PBE0, HISS, with the search for lower states, in our DFT code, 8 runs (154 atoms): 41 to 121 s each on one H100.", "HSE06 saddle search and single point, in our DFT code, 3 runs (154 atoms): 36 to 44 s each on one H100.", "r²SCAN relaxation and single point, in our DFT code, 4 runs (154 atoms): 232 to 411 s each on 8 vCPUs (AMD EPYC, Intel Xeon).", "HSE06 relaxation and single point, in our DFT code, 4 runs (154 atoms): 23 to 36 s each on one H100.", "the whole cell's rough r²SCAN force constants, by finite differences, in our DFT code, 8 runs (154 atoms): 149 to 199 s each on one H100.", "single points in r²SCAN, HSE06, DD-PBE0, HISS, with the search for lower states, in our DFT code, 4 runs (154 atoms): 47 to 145 s each on one H100."]}